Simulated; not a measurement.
{"formula": "Li4CrSbPo2O12", "space_group": "P1", "property": "band gap", "method": {"name": "HSE06, without phonons or spin–orbit coupling, but for the values that name the coupling", "program": "dft", "known_error": "We have no test on such magnets, and in our tests on 44 magnetic insulators of 3d metals HSE06 missed the measured gap by 0.7 eV on average."}, "notes": ["That is with the moments along c, and is only an estimate, since a magnet's band edges may be other states in the two methods.", "The remaining notes are on the crystal's structure and ground state.", "Nearly all the compounds of Po from which the hull is built are copies of like elements' compounds, so a missing competing phase is likelier than usual.", "r²SCAN can choose the wrong magnetic order, or give one to a crystal that really has none."], "caution": "The crystal's structure or ground state is in some doubt; see the notes after the results.", "values": {"band_gap_eV": 1.0, "gap_type": null, "least_direct_gap_eV": null, "band_gap_with_spin_orbit_eV": 0.99, "sizes_of_the_largest_moments_within_atomic_spheres_μB": {"O": 0.16}}, "structure": {"cell": {"a": 5.194, "b": 5.612, "c": 7.713, "alpha": 84.38, "beta": 89.7, "gamma": 89.87}, "sites": [["Li", "1a", 0, 0, 0], ["Li", "1a", -0.0015, 0.9802, 0.4873], ["Li", "1a", 0.519, 0.5005, -0.0056], ["Li", "1a", 0.5165, 0.4971, 0.4916], ["Cr", "1a", 0.0163, 0.5657, 0.2686], ["Sb", "1a", 0.5058, 0.0793, 0.7843], ["Po", "1a", -0.0013, 0.5769, 0.7637], ["Po", "1a", 0.516, 0.0428, 0.2815], ["O", "1a", 0.1561, 0.6001, 0.073], ["O", "1a", 0.1809, 0.9234, 0.723], ["O", "1a", 0.1535, 0.3249, 0.3675], ["O", "1a", 0.3085, 0.7557, 0.374], ["O", "1a", 0.3549, 0.4104, 0.7232], ["O", "1a", 0.3572, 0.0982, 0.0192], ["O", "1a", 0.6491, 0.1164, 0.5497], ["O", "1a", 0.7242, 0.4733, 0.2266], ["O", "1a", 0.6955, 0.7852, 0.8755], ["O", "1a", 0.8758, 0.9116, 0.2395], ["O", "1a", 0.7958, 0.2705, 0.8821], ["O", "1a", 0.8572, 0.6303, 0.5241]], "relaxed_in": "r²SCAN", "starting_structure": "a guess, made by putting other elements into another crystal's structure, with its cell estimated from like compounds, by learned potentials and a fit to DFT's volumes"}, "ground_state": {"method": "r²SCAN", "program": "dft", "energy_above_hull_meV_per_atom": 135, "band_gap_eV": 0.35, "band_gap_with_spin_orbit_eV": 0.34, "magnetic_order": "antiferromagnetic", "kind_of_order_is_decided_in_this_method": false}, "notes_on_the_results": {"notes": ["Whether the gap is direct is left open, since the calculated cell, of 40 atoms, is nearly 4 copies of a smaller one, whose bands it folds together.", "The gap with spin–orbit coupling is HSE06's, less the 0.01 eV that the coupling takes from the gap in r²SCAN on this structure.", "The coupling changes the ground state's gap by at most a third, and on average narrows its direct gaps by under a third of the least one, so the bands are taken not to be inverted by it.", "The remaining notes are on the crystal's structure and ground state.", "The crystal's relaxation moved far from the starting structure.", "The magnetic order is undecided, since the lowest states are too close to rank with confidence.", "The ground state's band edges weren't searched for again with spin–orbit coupling, so its gap with that may be too wide."]}, "run_times": {"this_property": ["HSE06 single point with band energies (40 atoms, 3×3×3 k-mesh, bands at 9 k-points, spin-polarised): 7.5 min on 32 vCPUs (Intel Xeon).", "PBEsol+U single point (40 atoms, 8 k-points, spin-polarised): 2.1 min on 4 vCPUs (Intel Xeon).", "HSE06 single point (40 atoms, 3×3×3 k-mesh, spin-polarised): 5.0 min on 32 vCPUs (Intel Xeon).", "Together these used 6.8 vCPU-hours."]}}